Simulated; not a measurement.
{"formula": "FrTiTe2", "space_group": "C2/c", "property": "effective masses", "method": {"name": "r²SCAN+rVV10 without spin–orbit coupling or phonons, as the bare bands' conductivity masses, averaged over each edge's carriers at 300 K", "program": "The DFT code and BoltzTraP2 26.3.1"}, "notes": ["A carrier's mass is the harmonic mean over directions.", "The distance to the next band is the least at one k-point, among the states within 0.1 eV of the edge.", "A density-of-states mass is that of one band with both spins which would hold as many carriers.", "The moments are held in their order, which a real crystal may have lost at 300 K. Another order, even of nearly the same energy, can halve or double a heavy mass.", "Values are capped at 50 mₑ. A heavier mass is only rough, and the interpolation's noise can make it far too light.", "Coordinates of k are in the reciprocal axes of the conventional cell.", "The remaining notes are on the crystal's structure and ground state.", "Nearly all the compounds of Fr from which the hull is built are copies of like elements' compounds, so a missing competing phase is likelier than usual.", "Without a U, the gap in r²SCAN+rVV10 of a compound with moments on an open d shell can be several times too narrow.", "r²SCAN+rVV10 can choose the wrong magnetic order, or give one to a crystal that really has none."], "caution": "Some of these results are doubtful; see the notes after them.", "values": {"electron_mass_mₑ": 1.7, "electron_masses_by_direction_mₑ": {"along c": 0.58, "normal to the bc plane": 36, "along b": "over 50"}, "electron_density_of_states_mass_mₑ": 4.2, "effective_density_of_conduction_states_at_300_K_per_cm3": 2.1e+20, "conduction_bottom_at": "near k = (0.49, 0, −0.01)", "distance_to_the_next_conduction_band_of_its_spin_eV": 0.41, "distance_to_the_conduction_bottom_of_the_other_spin_eV": 0.26, "hole_mass_mₑ": 7.4, "hole_masses_by_direction_mₑ": {"at 2° from c": 3.4, "at 2° from the normal to the bc plane": 10, "along b": "over 50"}, "hole_density_of_states_mass_mₑ": 7.3, "effective_density_of_valence_states_at_300_K_per_cm3": 4.9e+20, "valence_top_at": "near k = (0.17, 1, −0.38)", "distance_to_the_next_valence_band_of_its_spin_eV": 0.0, "distance_to_the_valence_top_of_the_other_spin_eV": 0.64}, "structure": {"cell": {"a": 8.22, "b": 13.695, "c": 6.486, "beta": 113.11}, "sites": [["Fr", "4e", 0, 0.145, 0.25], ["Ti", "4e", 0, 0.5018, 0.25], ["Te", "8f", 0.199, 0.3908, 0.1023]], "relaxed_in": "r²SCAN+rVV10", "starting_structure": "a guess, made by putting other elements into another crystal's structure, with its cell estimated from like compounds, by learned potentials and a fit to DFT's volumes"}, "ground_state": {"method": "r²SCAN+rVV10", "program": "dft", "energy_above_hull_meV_per_atom": 0, "magnetic_order": "ferromagnetic", "kind_of_order_is_decided_in_this_method": false}, "notes_on_the_results": {"notes": ["Electrons, whose edge lies at a point near k = (0.49, 0, −0.01): 0.58 mₑ along c, 35.9 normal to the bc plane and 170 along b, with a harmonic mean of 1.72. Their density-of-states mass, that of one band with both spins which would hold as many carriers as all their valleys do, is 4.16 mₑ. At the edge's own wavevector, the next band of its spin lies 0.61 eV higher. Among the states within 0.1 eV of the edge, that vertical distance falls to about 0.41 eV. The other spin's edge lies about 0.26 eV higher.", "Holes, whose edge lies at a point near k = (0.17, 1, −0.38): 3.43 mₑ at 2° from c, 10.0 at 2° from the normal to the bc plane and 82 along b, with a harmonic mean of 7.45. Their density-of-states mass, that of one band with both spins which would hold as many carriers as all their valleys do, is 7.29 mₑ. At the edge's own wavevector, the next band of its spin lies 0.18 eV lower. Among the states within 0.1 eV of the edge, that vertical distance falls to zero. The other spin's edge lies about 0.64 eV lower.", "The gap of these bands, 0.88 eV, is well under HSE06's, 1.87, but HSE06 can overstate the gaps of such compounds, so either may be the nearer.", "A check of the slopes at some points suggests that the interpolation makes the holes about 7% too light.", "The remaining notes are on the crystal's structure and ground state.", "The magnetic order is undecided, since the lowest states are too close to rank with confidence."], "on_the_method": {"known_error": "We have no test on magnets or on bands as narrow as its holes', whose masses depend strongly on the functional, and whose real carriers often hop as small polarons."}}, "run_times": {"this_property": ["r²SCAN+rVV10 single point with band energies, 6 runs (8 atoms, 160 k-points, spin-polarised): from 55 s (bands at 2 k-points) to 1.9 min (bands at 320 k-points) on 16 vCPUs (Intel Xeon), summing to 9.2 min.", "BoltzTraP2, band interpolation and Boltzmann transport (8 atoms, 7 bands, 552 irreducible k-points): 8 s on 4 vCPUs (Intel Xeon).", "Together these used 2.5 vCPU-hours."]}}